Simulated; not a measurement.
{"property": "cleavage with guests", "host": "Rh", "host_structure": "fcc", "plane": "(1 1 1)", "guest": "Cu on Rh sites", "coverage": "4.0 per nm², which is 1 in 4 of the plane's own cells", "series": ["The cleavage of fcc Rh on (1 1 1), with guests on Rh sites, 1 in 4 cells", "The cleavage of fcc Rh on (1 1 1), with Cu on Rh sites"], "definition": "The guests lie in an ordered sheet at the cut. The work of separation is the energy to part the crystal at a cut, per unit area, and so is the sum of the two new faces' energies. The rigid one moves the two sides apart with no atom relaxed, and the traction is its slope with the opening. The relaxed work's change for each guest is the guest's energy on the new face less that in the crystal, which is the segregation energy in Rice and Wang's theory of embrittlement. A negative one weakens the crystal. The number of guests is fixed, as in a fast fracture, and every cell is neutral. The relaxed work takes them from their lowest form in the crystal to their lowest on a face, and the rigid one parts the crystal as it has relaxed around them. The rigid values are those of one cut. The cut one layer further along, or one that leaves the guests on the other half, can be weaker. Other defects of the same atoms in the crystal, such as an interstitial guest beside a vacancy, weren't searched, and may be lower. The z axis is the plane's normal, so a slab's upper face is (1 1 1).", "method": "r²SCAN in VASP 6.6.1 (a patched build), on 28 sites that are 15.4 Å thick, in a cell of 5.37 × 5.37 Å at 60°, with about 12.5 Å of vacuum once they're apart. The learned potential PET-MAD ranked the plane's cuts, of which r²SCAN's lowest was taken, and searched the clean faces for a reconstruction in this cell. It then relaxed the guest from the faces' outermost Rh sites, and from each sort of Rh site in the crystal, in 22 relaxations. r²SCAN relaxed the lowest forms, and every value and structure here is DFT's. In the crystal the plane's lattice and the cell's lean were held, and its height relaxed on the coarser mesh, so the traction at no opening isn't quite zero. The guest was given no moment of its own in its relaxations. In the guest's relaxations, the host's own atoms were given moments only on a face whose clean form has some. Proposed forms in which a layer peels off, or a whole dense plane of a clean face slides onto other sites, were left out, since in a metastable crystal they begin another phase. The slab's middle, with 4 of its atoms, was held as in the crystal. The rest was relaxed on 25 k-points, and the energy is on 75 k-points, with Methfessel–Paxton smearing of 0.16 eV and, where its faces differ, a dipole correction. A relaxation had that only if the slab has a gap and its two vacuum levels differ by over 1 eV. The closed cell has the same points in the plane, and its cut was opened by lengthening its third vector, with fewer points along that as it opens, which can move the curve's tail by up to 3% of the work. All values are from plane waves to 600 eV and the PAW datasets Rh_sv_GW and Cu_GW. Stresses were corrected for the basis's Pulay stress. Moments, parallel on each face, were tried on any d elements among the atoms that lose bonds. A magnetic state is given if it's over 4 meV lower, so where moments are just setting in, a traction can be too high by a few per cent of the peak. PBEsol, RPBE and r²SCAN+rVV10 repeated the key energies, and the traction at r²SCAN's peak, as single points on its structures, strained to their own lattices, but for r²SCAN+rVV10, which is on r²SCAN's. The other functionals had the starting moments of r²SCAN's magnetic states, and tried no others. Bader's charges are from critic2. Neighbours are listed out to 3.28 Å, or to 1.22 times the nearest one's distance if that is more, and gaps are those on the k-mesh. There is no spin–orbit coupling, zero-point motion or temperature.", "known_errors": "On the cases calculated so far, the main method missed its check against published measurements, most of them taken from abstracts or at second hand: against solutes' measured enthalpies of segregation to elements' surfaces, the sign was right in 63 of 69. The size was off by 85% (0.33 eV) at the median of 30, and typically 1.7 times the measured one, and the order was right in 87% of the pairs whose measurements differ by over 30%. In a few tests, a finer k-mesh, a thicker slab or single points in a second code, our DFT code, moved a guest's change in the relaxed work by about 0.01 eV, or under 1% of its cell's work. A harder search of 9 random cases moved none by over 0.01 eV. Those forms are included, but a face, or a guest on a site, may have a lower one too. The changes in the rigid work and the traction depend far more on the guest's form, and on how it lies to the cut: with N in AlN, two equally low forms give the first as 0.0 and −1.0 eV. ", "doubts": ["Some of these results are doubtful; see the notes after them."], "change_in_the_relaxed_work_eV_per_guest": {"r2SCAN": -0.29, "PBEsol": -0.35, "RPBE": -0.32, "r2SCAN+rVV10": -0.33}, "agreement_on_that_change": "The methods agree on the sign. They span 0.06 eV, or 19% of their mean size.", "change_in_the_relaxed_work_percent": {"r2SCAN": -4.0, "PBEsol": -4.7, "RPBE": -5.5, "r2SCAN+rVV10": -4.0}, "change_in_the_rigid_work_eV_per_guest": {"r2SCAN": -0.35, "PBEsol": -0.35, "RPBE": -0.32, "r2SCAN+rVV10": -0.4}, "change_in_the_peak_traction_percent": {"r2SCAN": -5.7, "PBEsol": -6.7, "RPBE": -7.3, "r2SCAN+rVV10": -5.7}, "agreement_on_the_traction's_change": "The methods agree on the sign. They span 1.6 percentage points, or 25% of their mean size.", "relaxed_work_of_separation_J_per_m2": {"with_guests": {"r2SCAN": 4.36, "PBEsol": 4.68, "RPBE": 3.45, "r2SCAN+rVV10": 5.11}, "clean": {"r2SCAN": 4.54, "PBEsol": 4.91, "RPBE": 3.65, "r2SCAN+rVV10": 5.32}}, "peak_traction_GPa": {"with_guests": {"r2SCAN": 32.6, "PBEsol": 35.3, "RPBE": 27.6, "r2SCAN+rVV10": 35.0}, "clean": {"r2SCAN": 34.5, "PBEsol": 37.8, "RPBE": 29.8, "r2SCAN+rVV10": 37.1}}, "cut": {"bonds_broken_in_the_cell": "12 Rh–Rh of 2.69 Å", "outermost_atoms": "4 Rh on both faces", "gap_between_its_atomic_planes_ang": 2.19}, "perfect_crystal_r2SCAN": {"space_group": "Fm-3m (225)", "conventional_cell_to_which_the_indices_refer": {"a_ang": 3.8}, "atoms": [{"element": "Rh", "neighbours_ang": "12 Rh at 2.687", "bader_charge_e": 0.0}]}, "guest_in_the_crystal_r2SCAN": {"distance_from_the_cut's_middle_ang": 1.09, "neighbours_ang": "6 Rh at 2.676, 6 Rh at 2.687", "bader_charge_e": 0.26, "expansion_along_the_normal_on_the_coarser_mesh_ang": -0.02, "that_on_the_finer_mesh_estimated_from_its_remaining_stress_ang": -0.04, "starts_on_the_coarser_mesh": [{"start": "one of the search's", "ended": "as the one given"}], "structure": {"cell_ang": [[5.374, 0.0, 0.0], [2.687, 4.654, 0.0], [-2.687, -1.551, 15.343]], "atoms_ang": ["Rh 1.344 0.776 1.075", "Rh 2.687 1.551 3.281", "Rh 4.031 2.327 5.475", "Rh 5.376 3.104 7.675", "Rh 6.718 3.879 9.868", "Rh 8.060 4.653 12.068", "Rh 2.686 3.104 1.083", "Rh 4.031 3.879 3.281", "Rh 5.376 4.653 5.475", "Rh 6.718 5.428 7.675", "Rh 8.061 6.206 9.870", "Rh 9.405 6.983 12.068", "Rh 10.749 7.757 14.247", "Rh 4.031 0.774 1.083", "Rh 5.374 1.551 3.281", "Rh 6.718 2.329 5.475", "Rh 8.060 3.104 7.675", "Rh 9.405 3.879 9.870", "Rh 10.750 4.653 12.068", "Rh 12.092 5.430 14.247", "Rh 5.376 3.104 1.083", "Rh 6.718 3.879 3.283", "Rh 8.060 4.653 5.475", "Rh 9.405 5.430 7.676", "Rh 10.749 6.206 9.870", "Rh 12.092 6.981 12.076", "Rh 13.436 7.757 14.247", "Cu 9.405 5.430 14.247"]}}, "guest_on_a_face_r2SCAN": {"face": "upper", "height_over_the_host's_outermost_atom_ang": 0.04, "neighbours_ang": "9 Rh at 2.685", "bader_charge_e": 0.19, "work_function_eV": {"upper_face": 5.01, "lower_face": 5.14}, "starts_on_the_coarser_mesh": [{"start": "one of the search's", "ended": "as the one given"}], "structure": {"cell_ang": [[5.374, 0.0, 0.0], [2.687, 4.654, 0.0], [0.0, 0.0, 25.7]], "atoms_ang": ["Rh 1.344 0.775 6.294", "Rh 2.688 1.551 8.442", "Rh 4.031 2.327 10.624", "Rh 5.374 3.103 12.832", "Rh 6.718 3.878 15.013", "Rh 8.063 4.655 17.215", "Rh 2.688 3.102 6.297", "Rh 4.031 3.878 8.442", "Rh 5.374 4.654 10.617", "Rh 6.718 5.430 12.832", "Rh 8.062 6.205 15.047", "Rh 9.405 6.979 17.215", "Rh 10.747 7.758 19.357", "Rh 4.031 0.777 6.297", "Rh 5.374 1.551 8.442", "Rh 6.718 2.326 10.617", "Rh 8.061 3.103 12.832", "Rh 9.405 3.879 15.047", "Rh 10.747 4.655 17.215", "Rh 12.092 5.428 19.357", "Rh 5.373 3.102 6.297", "Rh 6.718 3.878 8.440", "Rh 8.062 4.654 10.617", "Rh 9.405 5.430 12.832", "Rh 10.748 6.205 15.047", "Rh 12.092 6.981 17.219", "Rh 13.437 7.758 19.357", "Cu 9.405 5.430 19.402"]}}, "clean_slab_r2SCAN": {"work_function_eV": 5.12, "largest_move_from_the_crystal's_sites_ang": 0.05}, "rigid_opening_with_guests_r2SCAN": {"columns": ["opening_ang", "energy_J_per_m2", "traction_GPa", "largest_moment_muB"], "rows": ["0 | 0.0 | 0.46 | –", "0.25 | 0.412 | 27.4 | –", "0.45 | 1.028 | 32.6 | –", "0.65 | 1.665 | 30.7 | 0.38", "0.9 | 2.366 | 25.3 | 0.54", "1.4 | 3.346 | 14.3 | 0.7", "2.2 | 4.047 | 4.8 | 0.79", "apart | 4.367 | – | 0.79"]}, "rigid_opening_clean_r2SCAN": {"columns": ["opening_ang", "energy_J_per_m2", "traction_GPa"], "rows": ["0 | 0.0 | 0.17", "0.25 | 0.437 | 29.2", "0.45 | 1.093 | 34.5", "0.65 | 1.77 | 32.6", "0.9 | 2.513 | 26.8", "1.4 | 3.545 | 15.1", "2.2 | 4.276 | 4.88", "apart | 4.594 | –"]}, "notes_on_the_results": {"doubts": ["From either of two starts, a single point for PBEsol's value kept under half the moments of the state that it repeats, so it may be another magnetic state's.", "From either of two starts, a single point for RPBE's value kept under half the moments of the state that it repeats, so it may be another magnetic state's.", "r²SCAN gave the host's atoms at the faces moments of up to 0.79 μB, though the crystal isn't a magnet. It tends to overstate metals' magnetism."]}, "run_times": ["r²SCAN relaxation of the crystal, in VASP (1 atoms): 168 s on 16 vCPUs (AMD EPYC).", "a search of cuts and their faces on the learned potential PET-MAD (7 atoms): 60 s on 16 vCPUs (Intel Xeon).", "r²SCAN relaxation of a slab, in VASP (7 atoms): 399 s on 16 vCPUs (AMD EPYC).", "r²SCAN trial of moments, in VASP (7 atoms): 632 s on 16 vCPUs (AMD EPYC).", "r²SCAN relaxation of a slab, from a shake, in VASP (7 atoms): 745 s on 16 vCPUs (AMD EPYC).", "a search of faces in a wider cell on the learned potential PET-MAD (28 atoms): 215 s on 16 vCPUs (AMD EPYC).", "r²SCAN relaxation of a slab, in VASP, 2 runs (28 atoms): 482 to 1,945 s each on 32 vCPUs (AMD EPYC, Intel Xeon).", "r²SCAN trial of moments, in VASP (28 atoms): 1,344 s on 32 vCPUs (AMD EPYC).", "r²SCAN relaxation of a slab, from a shake, in VASP (28 atoms): 6,677 s on 32 vCPUs (AMD EPYC).", "a search of a guest's sites on the learned potential PET-MAD (28 atoms): 78 s on 16 vCPUs (AMD EPYC).", "r²SCAN single point of the closed cell, in VASP, 3 runs (28 atoms): 384 to 1,218 s each on 32 vCPUs (AMD EPYC, Intel Xeon).", "r²SCAN single point of a slab, in VASP, 4 runs (28 atoms): 1,616 to 3,295 s each on 32 vCPUs (AMD EPYC, Intel Xeon).", "r²SCAN single point of a partly opened cut, in VASP, 12 runs (28 atoms): 842 to 5,778 s each on 32 vCPUs (AMD EPYC, Intel Xeon).", "PBEsol relaxation of the crystal, in VASP (1 atoms): 27 s on 16 vCPUs (AMD EPYC).", "PBEsol single point of the closed cell, in VASP, 2 runs (28 atoms): 501 to 678 s each on 32 vCPUs (AMD EPYC).", "PBEsol single point of a slab, in VASP, 5 runs (28 atoms): 475 to 9,154 s each on 32 vCPUs (AMD EPYC, Intel Xeon).", "PBEsol single point of a partly opened cut, in VASP, 2 runs (28 atoms): 564 to 1,029 s each on 32 vCPUs (AMD EPYC).", "RPBE relaxation of the crystal, in VASP (1 atoms): 35 s on 16 vCPUs (AMD EPYC).", "RPBE single point of the closed cell, in VASP, 2 runs (28 atoms): 401 to 570 s each on 32 vCPUs (AMD EPYC).", "RPBE single point of a slab, in VASP, 5 runs (28 atoms): 646 to 3,697 s each on 32 vCPUs (AMD EPYC, Intel Xeon).", "RPBE single point of a partly opened cut, in VASP, 2 runs (28 atoms): 758 to 811 s each on 32 vCPUs (AMD EPYC, Intel Xeon).", "r²SCAN+rVV10 single point of the closed cell, in VASP, 2 runs (28 atoms): 573 to 1,036 s each on 32 vCPUs (AMD EPYC, Intel Xeon).", "r²SCAN+rVV10 single point of a slab, in VASP, 4 runs (28 atoms): 882 to 2,652 s each on 32 vCPUs (AMD EPYC, Intel Xeon).", "r²SCAN+rVV10 single point of a partly opened cut, in VASP, 2 runs (28 atoms): 1,178 to 1,723 s each on 32 vCPUs (AMD EPYC).", "r²SCAN relaxation of the crystal with its guest, in VASP (28 atoms): 834 s on 32 vCPUs (AMD EPYC)."]}